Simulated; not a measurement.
{"series": "Whole layers on Al(100)", "what_changes": "the metal", "about": "These values are gathered from the members' own records, and the series may have further members that aren't given here. A pair of members is compared in the methods that have both. The methods disagree on it if two put it in opposite orders, each by more than any stated margin, and it's otherwise too close to tell if one is within that margin. Signs are counted likewise. A percentage is null where the mean size is within the margin. Agreement between methods doesn't show that they're right.", "quantities": [{"quantity": "layer 1's energy per atom over the bulk metal, in eV", "methods_and_checks": ["Slab DFT in our DFT code, on pseudomorphic layers in the face's smallest cell, whose stacking r²SCAN+rVV10 chose and each method relaxed (VASP's values are single points). A negative first layer wets. This method missed our own mark against measurements. In r²SCAN+rVV10 the first layer's sign gave the observed growth in 29 of 35 pairs, and wrongly said 'wets' in 1 and 'does not wet' in 5, while guessing that metals alone are wetted gets 29. Most of the latter misses are cobalt's. Real growth needn't be in equilibrium, and no nitride or carbide was among those pairs. On twelve of their own faces, metals' layers, which should be zero, were within 0.04 eV of it (about 1% of their cohesive energies). The smallest cell can hold a layer that isn't stable. "], "members": [{"member": "Ag", "r²SCAN+rVV10": -0.03, "PBEsol": -0.13, "rev-vdW-DF2": -0.07, "RPBE": -0.17}, {"member": "Au", "r²SCAN+rVV10": -0.41, "PBEsol": -0.52, "rev-vdW-DF2": -0.44, "RPBE": -0.57}, {"member": "Co", "note": "Its own record lists doubts.", "r²SCAN+rVV10": 0.47, "PBEsol": 0.57, "rev-vdW-DF2": 0.54, "RPBE": 0.42}, {"member": "Cu", "r²SCAN+rVV10": 0.1, "PBEsol": 0.09, "rev-vdW-DF2": 0.09, "RPBE": -0.05}, {"member": "Ir", "r²SCAN+rVV10": -0.1, "PBEsol": -0.05, "rev-vdW-DF2": -0.1, "RPBE": -0.27}, {"member": "Mo", "note": "Its own record lists doubts.", "r²SCAN+rVV10": 1.12, "PBEsol": 1.17, "rev-vdW-DF2": 1.19, "RPBE": 1.04}, {"member": "Nb", "note": "Its own record lists doubts.", "r²SCAN+rVV10": 0.48, "PBEsol": 0.55, "rev-vdW-DF2": 0.6, "RPBE": 0.47}, {"member": "Ni", "note": "Its own record lists doubts.", "r²SCAN+rVV10": -0.08, "PBEsol": -0.14, "rev-vdW-DF2": -0.16, "RPBE": -0.28}, {"member": "Os", "r²SCAN+rVV10": 1.38, "PBEsol": 1.4, "rev-vdW-DF2": 1.34, "RPBE": 1.17}, {"member": "Pd", "note": "Its own record lists doubts.", "r²SCAN+rVV10": -1.01, "PBEsol": -1.04, "rev-vdW-DF2": -0.99, "RPBE": -1.14}, {"member": "Pt", "note": "Its own record lists doubts.", "r²SCAN+rVV10": -1.14, "PBEsol": -1.1, "rev-vdW-DF2": -1.07, "RPBE": -1.24}, {"member": "Re", "r²SCAN+rVV10": 1.65, "PBEsol": 1.68, "rev-vdW-DF2": 1.66, "RPBE": 1.5}, {"member": "Rh", "r²SCAN+rVV10": -0.56, "PBEsol": -0.5, "rev-vdW-DF2": -0.51, "RPBE": -0.71}, {"member": "Ta", "r²SCAN+rVV10": 0.78, "PBEsol": 0.8, "rev-vdW-DF2": 0.83, "RPBE": 0.73}, {"member": "Ti", "r²SCAN+rVV10": 0.13, "PBEsol": 0.19, "rev-vdW-DF2": 0.24, "RPBE": 0.16}, {"member": "V", "note": "Its own record lists doubts.", "r²SCAN+rVV10": 0.78, "PBEsol": 0.99, "rev-vdW-DF2": 1.01, "RPBE": 0.82}, {"member": "W", "r²SCAN+rVV10": 1.59, "PBEsol": 1.57, "rev-vdW-DF2": 1.58, "RPBE": 1.45}, {"member": "Zn", "r²SCAN+rVV10": 0.06, "PBEsol": 0.02, "rev-vdW-DF2": 0.0, "RPBE": -0.08}], "agreement": {"margin": 0.04, "PBEsol against r²SCAN+rVV10": {"on_each_member's_sign": {"agree": 16, "disagree": 0, "too_close_to_tell": 2}, "on_each_pair's_order": {"agree": 145, "disagree": 1, "too_close_to_tell": 7}, "mean_difference": 0.0189, "mean_absolute_difference_as_percent_of_the_mean_size": 9.1, "mean_absolute_difference_in_changes_between_members_as_percent_of_their_mean_size": 8.8}, "rev-vdW-DF2 against r²SCAN+rVV10": {"on_each_member's_sign": {"agree": 16, "disagree": 0, "too_close_to_tell": 2}, "on_each_pair's_order": {"agree": 147, "disagree": 0, "too_close_to_tell": 6}, "mean_difference": 0.0294, "mean_absolute_difference_as_percent_of_the_mean_size": 9.0, "mean_absolute_difference_in_changes_between_members_as_percent_of_their_mean_size": 8.9}, "RPBE against r²SCAN+rVV10": {"on_each_member's_sign": {"agree": 15, "disagree": 2, "too_close_to_tell": 1}, "on_each_pair's_order": {"agree": 148, "disagree": 0, "too_close_to_tell": 5}, "mean_difference": -0.109, "mean_absolute_difference_as_percent_of_the_mean_size": 17.7, "mean_absolute_difference_in_changes_between_members_as_percent_of_their_mean_size": 8.7}}}, {"quantity": "layer 2's energy per atom over the bulk metal, in eV", "methods_and_checks": ["Slab DFT in our DFT code, on pseudomorphic layers in the face's smallest cell, whose stacking r²SCAN+rVV10 chose and each method relaxed (VASP's values are single points). A negative first layer wets. This method missed our own mark against measurements. In r²SCAN+rVV10 the first layer's sign gave the observed growth in 29 of 35 pairs, and wrongly said 'wets' in 1 and 'does not wet' in 5, while guessing that metals alone are wetted gets 29. Most of the latter misses are cobalt's. Real growth needn't be in equilibrium, and no nitride or carbide was among those pairs. On twelve of their own faces, metals' layers, which should be zero, were within 0.04 eV of it (about 1% of their cohesive energies). The smallest cell can hold a layer that isn't stable. "], "members": [{"member": "Ag", "r²SCAN+rVV10": 0.07, "PBEsol": 0.07, "rev-vdW-DF2": 0.05, "RPBE": 0.04}, {"member": "Au", "r²SCAN+rVV10": 0.14, "PBEsol": 0.14, "rev-vdW-DF2": 0.11, "RPBE": 0.09}, {"member": "Co", "note": "Its own record lists doubts.", "r²SCAN+rVV10": 0.02, "PBEsol": 0.07, "rev-vdW-DF2": 0.07, "RPBE": -0.02}, {"member": "Cu", "r²SCAN+rVV10": 0.17, "PBEsol": 0.15, "rev-vdW-DF2": 0.13, "RPBE": 0.11}, {"member": "Ir", "r²SCAN+rVV10": 0.7, "PBEsol": 0.69, "rev-vdW-DF2": 0.71, "RPBE": 0.67}, {"member": "Mo", "note": "Its own record lists doubts.", "r²SCAN+rVV10": 0.49, "PBEsol": 0.42, "rev-vdW-DF2": 0.4, "RPBE": 0.4}, {"member": "Nb", "note": "Its own record lists doubts.", "r²SCAN+rVV10": 0.08, "PBEsol": 0.11, "rev-vdW-DF2": 0.1, "RPBE": 0.08}, {"member": "Ni", "note": "Its own record lists doubts.", "r²SCAN+rVV10": 0.44, "PBEsol": 0.44, "rev-vdW-DF2": 0.42, "RPBE": 0.38}, {"member": "Os", "r²SCAN+rVV10": -0.11, "PBEsol": -0.08, "rev-vdW-DF2": -0.03, "RPBE": -0.06}, {"member": "Pd", "note": "Its own record lists doubts.", "r²SCAN+rVV10": 0.2, "PBEsol": 0.23, "rev-vdW-DF2": 0.18, "RPBE": 0.15}, {"member": "Pt", "note": "Its own record lists doubts.", "r²SCAN+rVV10": 0.51, "PBEsol": 0.53, "rev-vdW-DF2": 0.48, "RPBE": 0.45}, {"member": "Re", "r²SCAN+rVV10": -0.37, "PBEsol": -0.45, "rev-vdW-DF2": -0.43, "RPBE": -0.44}, {"member": "Rh", "r²SCAN+rVV10": 0.51, "PBEsol": 0.61, "rev-vdW-DF2": 0.6, "RPBE": 0.52}, {"member": "Ta", "r²SCAN+rVV10": 0.04, "PBEsol": 0.05, "rev-vdW-DF2": 0.04, "RPBE": 0.02}, {"member": "Ti", "r²SCAN+rVV10": -0.21, "PBEsol": -0.2, "rev-vdW-DF2": -0.2, "RPBE": -0.18}, {"member": "V", "note": "Its own record lists doubts.", "r²SCAN+rVV10": 0.03, "PBEsol": -0.14, "rev-vdW-DF2": -0.16, "RPBE": -0.1}, {"member": "W", "r²SCAN+rVV10": 0.62, "PBEsol": 0.59, "rev-vdW-DF2": 0.56, "RPBE": 0.54}, {"member": "Zn", "r²SCAN+rVV10": 0.06, "PBEsol": 0.06, "rev-vdW-DF2": 0.05, "RPBE": 0.05}], "agreement": {"margin": 0.04, "PBEsol against r²SCAN+rVV10": {"on_each_member's_sign": {"agree": 15, "disagree": 0, "too_close_to_tell": 3}, "on_each_pair's_order": {"agree": 129, "disagree": 1, "too_close_to_tell": 23}, "mean_difference": -0.00556, "mean_absolute_difference_as_percent_of_the_mean_size": 13.8, "mean_absolute_difference_in_changes_between_members_as_percent_of_their_mean_size": 17.7}, "rev-vdW-DF2 against r²SCAN+rVV10": {"on_each_member's_sign": {"agree": 14, "disagree": 0, "too_close_to_tell": 4}, "on_each_pair's_order": {"agree": 127, "disagree": 1, "too_close_to_tell": 25}, "mean_difference": -0.0172, "mean_absolute_difference_as_percent_of_the_mean_size": 17.4, "mean_absolute_difference_in_changes_between_members_as_percent_of_their_mean_size": 20.2}, "RPBE against r²SCAN+rVV10": {"on_each_member's_sign": {"agree": 14, "disagree": 0, "too_close_to_tell": 4}, "on_each_pair's_order": {"agree": 129, "disagree": 0, "too_close_to_tell": 24}, "mean_difference": -0.0383, "mean_absolute_difference_as_percent_of_the_mean_size": 18.2, "mean_absolute_difference_in_changes_between_members_as_percent_of_their_mean_size": 14.9}}}, {"quantity": "the first layer buried under the substrate's top one, over lying on it, in eV per atom", "methods_and_checks": ["Slab DFT in our DFT code, on pseudomorphic layers in the face's smallest cell, whose stacking r²SCAN+rVV10 chose and each method relaxed (VASP's values are single points). A negative first layer wets. This method missed our own mark against measurements. In r²SCAN+rVV10 the first layer's sign gave the observed growth in 29 of 35 pairs, and wrongly said 'wets' in 1 and 'does not wet' in 5, while guessing that metals alone are wetted gets 29. Most of the latter misses are cobalt's. Real growth needn't be in equilibrium, and no nitride or carbide was among those pairs. On twelve of their own faces, metals' layers, which should be zero, were within 0.04 eV of it (about 1% of their cohesive energies). The smallest cell can hold a layer that isn't stable. "], "members": [{"member": "Ag", "r²SCAN+rVV10": 0.14, "PBEsol": 0.08, "rev-vdW-DF2": 0.06, "RPBE": 0.21}, {"member": "Au", "r²SCAN+rVV10": 0.09, "PBEsol": 0.02, "rev-vdW-DF2": 0.0, "RPBE": 0.16}, {"member": "Co", "note": "Its own record lists doubts.", "r²SCAN+rVV10": -1.39, "PBEsol": -1.61, "rev-vdW-DF2": -1.53, "RPBE": -1.36}, {"member": "Cu", "r²SCAN+rVV10": -0.36, "PBEsol": -0.38, "rev-vdW-DF2": -0.35, "RPBE": -0.22}, {"member": "Ir", "r²SCAN+rVV10": -1.56, "PBEsol": -1.51, "rev-vdW-DF2": -1.44, "RPBE": -1.28}, {"member": "Mo", "note": "Its own record lists doubts.", "r²SCAN+rVV10": -0.99, "PBEsol": -1.01, "rev-vdW-DF2": -1.01, "RPBE": -0.9, "r²SCAN+rVV10 in VASP": -0.98}, {"member": "Nb", "note": "Its own record lists doubts.", "r²SCAN+rVV10": -0.91, "PBEsol": -0.9, "rev-vdW-DF2": -0.92, "RPBE": -0.83}, {"member": "Ni", "note": "Its own record lists doubts.", "r²SCAN+rVV10": -1.01, "PBEsol": -0.97, "rev-vdW-DF2": -0.91, "RPBE": -0.76}, {"member": "Os", "r²SCAN+rVV10": -1.88, "PBEsol": -1.87, "rev-vdW-DF2": -1.81, "RPBE": -1.66}, {"member": "Pd", "note": "Its own record lists doubts.", "r²SCAN+rVV10": -0.38, "PBEsol": -0.42, "rev-vdW-DF2": -0.4, "RPBE": -0.23}, {"member": "Pt", "note": "Its own record lists doubts.", "r²SCAN+rVV10": -0.44, "PBEsol": -0.47, "rev-vdW-DF2": -0.45, "RPBE": -0.29}, {"member": "Re", "r²SCAN+rVV10": -1.36, "PBEsol": -1.39, "rev-vdW-DF2": -1.36, "RPBE": -1.23}, {"member": "Rh", "r²SCAN+rVV10": -1.36, "PBEsol": -1.34, "rev-vdW-DF2": -1.28, "RPBE": -1.09}, {"member": "Ta", "r²SCAN+rVV10": -1.03, "PBEsol": -1.0, "rev-vdW-DF2": -1.0, "RPBE": -0.92}, {"member": "Ti", "r²SCAN+rVV10": -0.9, "PBEsol": -0.89, "rev-vdW-DF2": -0.93, "RPBE": -0.81}, {"member": "V", "note": "Its own record lists doubts.", "r²SCAN+rVV10": -1.01, "PBEsol": -1.1, "rev-vdW-DF2": -1.11, "RPBE": -0.97}, {"member": "W", "r²SCAN+rVV10": -1.05, "PBEsol": -1.04, "rev-vdW-DF2": -1.03, "RPBE": -0.93}, {"member": "Zn", "r²SCAN+rVV10": 0.04, "PBEsol": 0.03, "rev-vdW-DF2": 0.05, "RPBE": 0.13}], "agreement": {"margin": 0.04, "PBEsol against r²SCAN+rVV10": {"on_each_member's_sign": {"agree": 16, "disagree": 0, "too_close_to_tell": 2}, "on_each_pair's_order": {"agree": 136, "disagree": 1, "too_close_to_tell": 16}, "mean_difference": -0.0228, "mean_absolute_difference_as_percent_of_the_mean_size": 4.8, "mean_absolute_difference_in_changes_between_members_as_percent_of_their_mean_size": 9.5}, "rev-vdW-DF2 against r²SCAN+rVV10": {"on_each_member's_sign": {"agree": 16, "disagree": 0, "too_close_to_tell": 2}, "on_each_pair's_order": {"agree": 133, "disagree": 2, "too_close_to_tell": 18}, "mean_difference": -0.00333, "mean_absolute_difference_as_percent_of_the_mean_size": 5.9, "mean_absolute_difference_in_changes_between_members_as_percent_of_their_mean_size": 12.0}, "RPBE against r²SCAN+rVV10": {"on_each_member's_sign": {"agree": 17, "disagree": 0, "too_close_to_tell": 1}, "on_each_pair's_order": {"agree": 134, "disagree": 3, "too_close_to_tell": 16}, "mean_difference": 0.132, "mean_absolute_difference_as_percent_of_the_mean_size": 15.0, "mean_absolute_difference_in_changes_between_members_as_percent_of_their_mean_size": 12.8}}}]}